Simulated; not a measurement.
{"formula": "SrSnSi3O9", "space_group": "P-6c2", "property": "band gap", "method": {"name": "HSE06, without phonons or spin–orbit coupling, but for the values that name the coupling", "program": "dft"}, "notes": ["The change that spin–orbit coupling makes to the gap is from HSE06 made self-consistent with it."], "values": {"band_gap_eV": 5.73, "gap_type": "indirect", "valence_top_at": "M", "conduction_bottom_at": "Γ", "least_direct_gap_eV": 5.93, "least_direct_gap_at": "Γ", "band_gap_with_spin_orbit_eV": 5.73, "least_direct_gap_with_spin_orbit_eV": 5.93}, "structure": {"cell": {"a": 6.614, "c": 9.902}, "sites": [["Sr", "2a", 0, 0, 0], ["Sn", "2c", "1/3", "2/3", 0], ["Si", "6k", 0.4379, 0.0497, 0.25], ["O", "6k", 0.4157, 0.2852, 0.25], ["O", "12l", 0.0873, 0.3969, 0.1135]], "relaxed_in": "r²SCAN", "starting_structure": "a guess, made by putting other elements into another crystal's structure, and relaxing or resizing it with learned potentials"}, "ground_state": {"method": "r²SCAN", "program": "dft", "energy_above_hull_meV_per_atom": 0, "band_gap_eV": 4.57, "band_gap_with_spin_orbit_eV": 4.57, "magnetic_order": "none"}, "notes_on_the_results": {"on_the_method": {"known_error": "In our tests on crystals other than halides to which it gave 4 to 6 eV, HSE06 missed 14 measured band gaps by 0.4 eV on average, nearly always too narrow, and 28 edges of absorption by as much, either way."}}, "run_times": {"this_property": ["HSE06 single point with band energies, 2 runs (28 atoms, 18 k-points): 30 s (bands at 1 k-point) and 35 s (bands at 2 k-points) on 16 vCPUs (AMD EPYC).", "HSE06+SOC single point with band energies (28 atoms, 18 k-points, bands at 1 k-point): 2.4 min on 32 vCPUs (AMD EPYC).", "Together these used 95 vCPU-minutes."]}}